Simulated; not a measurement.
{"material": "P6₃/mmc AuSn(10-10) on P2₁/c La₂Si₂O₇(001)", "family": "metals on semiconductors and insulators", "design": {"substrate": "La2Si2O7", "film": "AuSn", "fit": 1}, "method": "One abrupt interface between two stoichiometric slabs in vacuum, at 0 K, with the film strained to the substrate. Indices are on the axes of each space group's standard setting. Each crystal was relaxed beforehand in r²SCAN+rVV10 in VASP. The learned potential PET-MAD ranked its faces and endings, and with D3 chose the arrangement, and but for magnetic metals and some other magnets set the film's thinning and inner displacements and each slab's far face, which DFT holds as they are. r²SCAN+rVV10 in our DFT code (PAW, 480 eV, dipole correction) relaxed up to 6 Å on each side of the interface, and the same atoms of each slab alone, for up to three pairs of endings. The values are those of the pair with the highest work of separation less the cost of its two cuts, which is the potential's less what the bare slabs gain in DFT. Band edges are those of the unstrained bulk crystals in HSE06, plus any spin–orbit shift from r²SCAN in VASP, lined up by the atoms' potentials in each slab's middle, and followed to the interface along any field there.", "check_against_measurements": {"summary": "The barriers were compared with published measurements on 249 pairs, whatever face was measured and with a pair's two barriers related by its measured gap, and were 0.45 eV off for electrons and 0.53 for holes (root mean square), with the largest misses on wide gaps. Their differences between two substrates under one metal beat predicting none, though for electrons only narrowly without the gaps of over 5 eV, but those between two metals on one substrate didn't: they were 0.44 eV off against 0.38, though 70% of those measured at 0.2 eV or more had the right sign. The works were compared with those of 62 pairs, mostly from liquid drops on ceramics or glass and then raised by 28% (the median by which the solid metals' calculated surface energies exceed their liquids' measured surface tensions), and were 0.76 J/m² too high on average, most of all on nitrides, SiC and diamond, and their differences were worse than predicting none (1.04 against 0.54 J/m²). The dipole is unchecked. Where two metals' barriers were calculated to differ by 0.65 eV or more, the measured difference was typically a third of that, so a ranking of metals is the calculation's, and may not hold in real contacts. The 25 electron barriers that were calculated at 0.6 eV or less, with 1.5 eV or more for holes, were 0.5 eV too low on average. About a fifth of the library was added after this comparison: most of its magnets, ordered alloys and semimetals, every crystal of over 24 atoms, and those with Pr, Nd or a noble gas. Eleven electron barriers with those metals, seven of them Cr's, were then 0.77 eV off, or 0.43 without Cr on BN, which was 2.2 eV too low. Three more were stopped unfinished.", "properties": {"electron barrier": {"bar": "missed, with an error in a change of substrate of 0.63 eV, against a bar of 0.40 and 1.31 for predicting no change", "least_change_taken_as_resolved": "0.65 eV"}, "hole barrier": {"bar": "missed, with an error in a change of substrate of 0.80 eV, against a bar of 0.40 and 1.71 for predicting no change", "least_change_taken_as_resolved": "0.8 eV"}}, "failed": {"a barrier's change between two metals on one substrate": "an error of 0.44 eV, against a bar of 0.40 and 0.38 for predicting no change", "work of separation": "an error in a change of 1.04 J/m², against a bar of 0.45 and 0.54 for predicting no change"}}, "known_limit": "Against measurements of liquid metals on crystals with a gap, this method's works of separation did worse than predicting no change. They are those of ideal, clean faces, and can be many times the measured ones, above all on diamond, SiC and nitrides.", "warnings": ["Only those faces of La₂Si₂O₇ that have small cells were tried, so it may have one of lower energy.", "Nothing tests how far the two crystals would react in time, or whether this interface could be grown. Other faces, endings or oxygen contents can give very different values."], "substrate": {"formula": "La2Si2O7", "space_group": "P2_1/c", "lattice_lengths_A": [5.424, 8.746, 14.177], "face": "(001)", "cells_in_the_ending": 1, "outer_planes_before_relaxing": "LaO₂, SiO at 0.9 Å, LaO₂ at 2.1 Å, O₂ at 2.4 Å", "on_the_relaxed_bare_face": "each element's outermost atom lies at a depth of 0.0 Å for O, 1.0 Å for La and 1.1 Å for Si", "hse06_gap_eV": 6.95, "r2scan_rvv10_gap_without_spin_orbit_coupling_eV": 5.57, "spin_orbit_coupling_included": true, "bare_ionisation_energy_eV": 7.47, "bare_electron_affinity_eV": 0.52}, "film": {"formula": "AuSn", "space_group": "P6_3/mmc", "lattice_lengths_A": [4.334, 4.334, 5.586], "face": "(10-10)", "cells_in_the_ending": 1, "outer_planes_before_relaxing": "Sn, Au₂ at 1.3 Å, Sn at 2.5 Å", "on_the_relaxed_bare_face": "each element's outermost atom lies at a depth of 0.0 Å for Sn and 1.2 Å for Au", "note": "The lattice lengths are the unstrained crystal's, and the bare levels the strained film's.", "bare_work_function_eV": 4.36}, "fit": "2 cells of AuSn(10-10) on 1 of La₂Si₂O₇(001), with [0001] along [100], in 47.4 Å² and 98 atoms; the film is strained by +0.9% and −2.9% in the plane and +0.9% along its normal", "values": {"electron_barrier_eV": 3.46, "hole_barrier_eV": 3.49, "work_of_separation_J_per_m2": 0.71, "shortest_distance_across_A": 2.09, "interface_dipole_eV": 0.38}, "standard_errors": {"work_of_separation_J_per_m2": 0.03, "electron_barrier_eV": 0.15, "hole_barrier_eV": 0.15, "interface_dipole_eV": 0.33}, "definitions": {"electron_barrier_eV": "The substrate's conduction edge less the Fermi level.", "hole_barrier_eV": "The Fermi level less the substrate's valence edge.", "work_of_separation_J_per_m2": "The energy to part the interface into two relaxed slabs, with the film still strained.", "shortest_distance_across_A": "The shortest distance between an atom of the substrate and one of the film.", "interface_dipole_eV": "How far joining raises the film's levels against the substrate's, from where a common vacuum level puts them.", "standard_errors": "Rough allowances for tied endings, a field in a slab, charge in r²SCAN's bands or a semimetal's gap on the k-mesh. They aren't statistical, and leave out the method's own error."}, "search": ["the learned potential PET-MAD, with D3's dispersion, relaxed 32 placings of 2 pairs of endings, and has a work of separation of 0.86 J/m² for this one", "La₂Si₂O₇ ends, before relaxing and in one cell of its face, in LaO₂, SiO at 0.9 Å, LaO₂ at 2.1 Å, O₂ at 2.4 Å", "AuSn ends, before relaxing and in one cell of its face, in Sn, Au₂ at 1.3 Å, Sn at 2.5 Å"], "other_endings": ["in the same DFT with La₂Si₂O₇ ending in LaO, O at 0.4 Å, SiO at 1.2 Å, LaO₂ at 2.4 Å, which ranks 0.05 J/m² behind: electron barrier 3.76 eV, hole barrier 3.18 eV, dipole +1.04 eV and work of separation 0.77 J/m², with a bare ionisation energy of 6.51 eV for La₂Si₂O₇ and Sn–O nearest across (its joined cell's furthest atom, of O, moved 0.59 Å)", "another pair of endings ties with the first, in this ranking or in the potential's alone, so its values could have come first"], "bonding": "shortest distance across 2.09 Å (Sn–O, the film's atom first); contacts within 1.17 times their covalent radii and 0.7 Å of both atoms' shortest: Sn–O 2.1 per nm² at 2.09 Å, Au–La 4.2 per nm² at 3.51 Å, Sn–La 4.2 per nm² at 3.71–3.89 Å", "structure": {"cell_A": [[5.424, 0.0, 0.0], [0.0, 8.746, 0.0], [0.0, 0.0, 48.0]], "symbols": "O O La Si O O La O O O Si Si O O O La O O Si La O O O O La Si O O La O O O Si Si O O O La O O Si La O O O O La Si O O La O O O Si Si O O O La O O Si La O O Sn Au Au Sn Sn Au Au Sn Sn Au Au Sn Sn Au Au Sn Sn Au Au Sn Sn Au Au Sn Sn Au Au Sn Sn Au Au Sn", "substrate_atoms": 66, "positions_from_the_learned_potential_A": [[0.54, 3.92, 7.2], [3.5, 3.25, 6.58], [1.68, 2.15, 7.12], [4.41, 4.22, 7.52], [4.05, 5.78, 7.56], [1.25, 6.98, 8.73], [4.32, 7.54, 8.81], [0.1, 1.23, 8.79], [4.15, 3.62, 9.06], [2.94, 1.24, 9.02], [4.28, 2.06, 9.49], [1.47, 6.64, 10.27], [2.85, 7.35, 10.77], [1.41, 5.08, 10.74], [0.22, 7.45, 10.99], [1.46, 0.93, 11.04], [4.53, 1.91, 11.08], [1.96, 2.87, 12.17], [1.58, 4.43, 12.23], [4.2, 7.08, 12.92], [2.81, 5.11, 13.05], [0.22, 4.67, 13.11], [2.73, 0.29, 13.21], [0.14, 0.74, 13.27], [4.17, 2.7, 13.4], [1.37, 0.06, 14.09], [0.98, 7.25, 14.15], [3.78, 6.43, 15.22], [1.49, 5.32, 15.27], [2.77, 3.1, 15.41], [1.54, 0.69, 15.58], [0.18, 3.02, 15.66], [1.55, 2.23, 16.09], [4.07, 6.52, 16.8], [0.01, 5.73, 17.22], [4.07, 8.06, 17.31], [2.84, 5.65, 17.48], [4.12, 3.43, 17.62], [1.83, 2.32, 17.67], [4.63, 1.5, 18.74], [4.24, 8.68, 18.8], [1.44, 6.04, 19.49], [0.05, 8.01, 19.61], [2.88, 8.45, 19.68], [5.39, 4.08, 19.78], [2.8, 3.64, 19.84], [1.41, 1.67, 19.97], [4.04, 4.28, 20.68], [3.68, 5.85, 20.77], [1.14, 6.89, 21.77], [4.14, 7.82, 21.83], [5.39, 1.27, 21.89], [4.2, 3.63, 22.17], [2.76, 1.37, 22.12], [4.14, 2.07, 22.64], [1.34, 6.69, 23.35], [2.67, 7.5, 23.87], [1.44, 5.12, 23.72], [0.09, 7.49, 24.05], [1.32, 1.11, 24.13], [4.35, 1.69, 24.17], [1.46, 2.97, 25.26], [1.12, 4.52, 25.22], [3.99, 6.84, 25.81], [2.14, 5.38, 26.21], [5.06, 4.96, 25.67], [4.46, 7.16, 41.42], [3.1, 0.6, 40.26], [0.4, 0.6, 40.26], [1.75, 2.79, 39.13], [4.46, 0.6, 37.74], [3.11, 7.16, 36.56], [0.4, 7.16, 36.56], [1.75, 0.6, 35.3], [4.46, 7.16, 34.04], [3.12, 0.6, 32.8], [0.4, 0.6, 32.79], [1.76, 2.79, 31.61], [4.52, 0.56, 30.23], [3.12, 7.2, 29.12], [0.37, 7.16, 28.99], [1.75, 0.53, 27.74], [4.46, 2.79, 41.42], [3.1, 4.97, 40.26], [0.4, 4.98, 40.26], [1.75, 7.16, 39.13], [4.46, 4.97, 37.74], [3.11, 2.78, 36.56], [0.4, 2.78, 36.56], [1.75, 4.97, 35.3], [4.46, 2.78, 34.04], [3.12, 4.97, 32.8], [0.4, 4.97, 32.81], [1.74, 7.16, 31.61], [4.48, 4.9, 30.24], [3.12, 2.63, 29.08], [0.39, 2.66, 28.99], [1.81, 4.94, 28.23]], "relaxed_positions_A": [[0.54, 3.92, 7.2], [3.5, 3.25, 6.58], [1.68, 2.15, 7.12], [4.41, 4.22, 7.52], [4.05, 5.78, 7.56], [1.25, 6.98, 8.73], [4.32, 7.54, 8.81], [0.1, 1.23, 8.79], [4.15, 3.62, 9.06], [2.94, 1.24, 9.02], [4.28, 2.06, 9.49], [1.47, 6.64, 10.27], [2.85, 7.35, 10.77], [1.41, 5.08, 10.74], [0.22, 7.45, 10.99], [1.46, 0.93, 11.04], [4.53, 1.91, 11.08], [1.96, 2.87, 12.17], [1.58, 4.43, 12.23], [4.2, 7.08, 12.92], [2.81, 5.11, 13.05], [0.22, 4.67, 13.11], [2.73, 0.29, 13.21], [0.14, 0.74, 13.27], [4.17, 2.7, 13.4], [1.37, 0.06, 14.09], [0.98, 7.25, 14.15], [3.78, 6.43, 15.22], [1.49, 5.32, 15.27], [2.77, 3.1, 15.41], [1.54, 0.69, 15.58], [0.18, 3.02, 15.66], [1.55, 2.23, 16.09], [4.07, 6.52, 16.8], [0.01, 5.73, 17.22], [4.07, 8.06, 17.31], [2.84, 5.65, 17.48], [4.12, 3.43, 17.62], [1.83, 2.32, 17.67], [4.63, 1.5, 18.74], [4.24, 8.68, 18.8], [1.44, 6.04, 19.49], [0.05, 8.01, 19.61], [2.88, 8.45, 19.68], [5.39, 4.08, 19.78], [2.8, 3.64, 19.84], [1.41, 1.67, 19.97], [4.04, 4.28, 20.68], [3.68, 5.85, 20.78], [1.12, 6.87, 21.79], [4.15, 7.83, 21.83], [5.39, 1.28, 21.9], [4.2, 3.64, 22.18], [2.76, 1.37, 22.13], [4.15, 2.07, 22.65], [1.35, 6.68, 23.36], [2.69, 7.48, 23.88], [1.44, 5.11, 23.76], [0.11, 7.49, 24.08], [1.32, 1.11, 24.11], [4.36, 1.7, 24.18], [1.5, 2.94, 25.28], [1.16, 4.49, 25.26], [4.03, 6.81, 25.84], [2.2, 5.33, 26.25], [5.12, 4.94, 25.75], [4.4, 7.18, 41.44], [3.04, 0.62, 40.28], [0.34, 0.62, 40.28], [1.69, 2.8, 39.15], [4.4, 0.61, 37.75], [3.05, 7.17, 36.58], [0.33, 7.17, 36.58], [1.69, 0.61, 35.32], [4.4, 7.17, 34.06], [3.07, 0.61, 32.82], [0.34, 0.63, 32.8], [1.71, 2.79, 31.63], [4.45, 0.61, 30.23], [3.06, 7.2, 29.19], [0.31, 7.28, 28.87], [1.8, 0.61, 27.75], [4.4, 2.8, 41.44], [3.04, 4.99, 40.28], [0.34, 4.99, 40.28], [1.69, 7.18, 39.15], [4.4, 4.99, 37.75], [3.05, 2.8, 36.58], [0.33, 2.8, 36.58], [1.69, 4.99, 35.32], [4.4, 2.8, 34.06], [3.06, 4.99, 32.81], [0.33, 4.98, 32.77], [1.66, 7.19, 31.64], [4.41, 4.96, 30.22], [3.07, 2.74, 29.12], [0.34, 2.67, 28.95], [1.69, 4.99, 28.25]], "largest_force_eV_per_A": 0.057}, "run_times": ["structure search with the learned potential PET-MAD and D3 (98 atoms): 343 s on 16 vCPUs (AMD EPYC).", "r²SCAN+rVV10 potentials and edges of a bulk crystal in our DFT code (44 atoms): 11 s on 16 vCPUs (AMD EPYC).", "HSE06 band edges of a bulk crystal in our DFT code (44 atoms): 19 s on 60 vCPUs (AMD EPYC).", "r²SCAN+rVV10 relaxation of a slab in our DFT code, 5 runs (32 to 98 atoms): 42 to 1,032 s each on 16 vCPUs (AMD EPYC, Intel Xeon).", "r²SCAN+rVV10 single point of a slab in our DFT code, 5 runs (32 to 98 atoms): 58 to 398 s each on 16 vCPUs (AMD EPYC, Intel Xeon)."]}